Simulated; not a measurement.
{"series": "Adsorption of OHx on bare monoclinic WO₃(001)", "what_changes": "the number of H", "about": "These values are gathered from the members' own records, and the series may have further members that aren't given here. A pair of members is compared in the methods that have both. The methods disagree on it if two put it in opposite orders, each by more than any stated margin, and it's otherwise too close to tell if one is within that margin. Signs are counted likewise. A percentage is null where the mean size is within the margin. Agreement between methods doesn't show that they're right.", "quantities": [{"quantity": "adsorption energy, in eV", "methods_and_checks": ["Plane-wave PAW DFT, with one adsorbate in a periodic slab's cell. A learned potential proposed the poses, r²SCAN+rVV10 relaxed the best, and the other functionals took its lowest structure, which they relaxed again on metals and left as it was elsewhere, so another form may be lower in them. Each value is for the lowest structure found in which the adsorbate stays whole, counted from the clean slab and the free adsorbate, and is negative for binding. A member that reacted in every start, or in effect in its lowest structure, is missing. Reactions weren't searched for and no barrier was calculated, so a member with no remark on a lower product may be only metastable too. Members can also differ in their cell, as each one's coverage shows, and unlike surfaces in their slab's thickness and in how fully they're ended."], "members": [{"member": "O", "note": "0.9 per nm²; O bonded to the surface's W at 1.89 Å; its class is unchecked against measurements", "r²SCAN+rVV10": -1.88, "rev-vdW-DF2": -2.22, "RPBE-D3": -1.66, "HSE06-D3": -1.49, "ωB97M-V": -1.58}, {"member": "OH", "note": "0.9 per nm²; O bonded to the surface's W at 2.19 Å, hydrogen-bonded; its class is unchecked against measurements", "r²SCAN+rVV10": -1.07, "rev-vdW-DF2": -1.11, "RPBE-D3": -0.68, "HSE06-D3": -0.66, "ωB97M-V": -0.83}, {"member": "H2O", "note": "0.9 per nm²; O bonded to the surface's W at 2.29 Å, hydrogen-bonded", "r²SCAN+rVV10": -1.24, "rev-vdW-DF2": -1.06, "RPBE-D3": -0.81, "HSE06-D3": -1.0, "ωB97M-V": -1.17}], "agreement": {"margin": 0.05, "all methods": {"on_each_member's_sign": {"agree": 3, "disagree": 0}, "on_each_pair's_order": {"agree": 2, "disagree": 0, "too_close_to_tell": 1}}, "rev-vdW-DF2 against r²SCAN+rVV10": {"on_each_member's_sign": {"agree": 3, "disagree": 0}, "on_each_pair's_order": {"agree": 2, "disagree": 0, "too_close_to_tell": 1}, "mean_difference": -0.0667, "mean_absolute_difference_as_percent_of_the_mean_size": 13.4, "mean_absolute_difference_in_changes_between_members_as_percent_of_their_mean_size": 64.2}, "RPBE-D3 against r²SCAN+rVV10": {"on_each_member's_sign": {"agree": 3, "disagree": 0}, "on_each_pair's_order": {"agree": 3, "disagree": 0}, "mean_difference": 0.347, "mean_absolute_difference_as_percent_of_the_mean_size": 24.8, "mean_absolute_difference_in_changes_between_members_as_percent_of_their_mean_size": 25.9}, "HSE06-D3 against r²SCAN+rVV10": {"on_each_member's_sign": {"agree": 3, "disagree": 0}, "on_each_pair's_order": {"agree": 3, "disagree": 0}, "mean_difference": 0.347, "mean_absolute_difference_as_percent_of_the_mean_size": 24.8, "mean_absolute_difference_in_changes_between_members_as_percent_of_their_mean_size": 21.0}, "ωB97M-V against r²SCAN+rVV10": {"on_each_member's_sign": {"agree": 3, "disagree": 0}, "on_each_pair's_order": {"agree": 3, "disagree": 0}, "mean_difference": 0.203, "mean_absolute_difference_as_percent_of_the_mean_size": 14.6, "mean_absolute_difference_in_changes_between_members_as_percent_of_their_mean_size": 28.4}}}]}